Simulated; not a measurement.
{"formula": "LaYMn4Ge4", "space_group": "P4/mmm", "property": "magnetic ground state among collinear orders", "method": {"name": "r²SCAN", "program": "dft", "known_error": "On metals of V to Ni other than oxides and halides in our tests, it told rightly whether a magnet has a net moment or is an antiferromagnet in 82 of 96, made strong magnets' net moments 14% too large on average, and gave moments to 13 of 22 that have no magnetic order. Its competing phases and elements may have used any of our builds. Put on one zero, their energies agreed within 0.13 meV per atom in nine of ten, but about one magnetic run in fifty ended in another state."}, "notes": ["The moments are spins alone, and a site's is that within a sphere whose radius is about 0.4 of its atom's shortest bond.", "Plain r²SCAN's moments in the antiferromagnetic metals that we tested were about right where the measured ones are large, but 1 to 2 μB too high where those are about 2 μB or less. Plain r²SCAN also gives moments, small or large, to many metals that have no magnetic order.", "r²SCAN's large moments on Mn made several metals' volumes over 5% too large in our tests."], "caution": "Some of these results are doubtful; see the notes after them.", "values": {"magnetic_order": "antiferromagnetic", "kind_of_order_is_decided_in_this_method": true, "net_moment_μB_per_formula_unit": 0.0, "site_moments_μB": {"Mn": [3.61, -3.61]}, "list_of_orders": [{"order": "the ground state's order (spins opposed in all of the Mn–Mn pairs at 2.95 Å, all at 5.45 Å and none at 5.65 Å)", "energy_meV_per_magnetic_atom": -86}, {"order": "spins opposed in all of the Mn–Mn pairs at 2.95 Å, all at 5.45 Å and all at 5.65 Å", "energy_meV_per_magnetic_atom": -67}, {"order": "spins opposed in all of the Mn–Mn pairs at 2.95 Å, none at 5.45 Å and all at 5.65 Å", "energy_meV_per_magnetic_atom": -60}, {"order": "spins opposed in all of the Mn–Mn pairs at 2.95 Å, none at 5.45 Å and none at 5.65 Å", "energy_meV_per_magnetic_atom": -55}, {"order": "parallel spins", "energy_meV_per_magnetic_atom": 0}]}, "structure": {"cell": {"a": 4.155, "c": 10.949}, "sites": [["La", "1a", 0, 0, 0], ["Y", "1d", 0.5, 0.5, 0.5], ["Mn", "4i", 0, 0.5, 0.2572], ["Ge", "2g", 0, 0, 0.386], ["Ge", "2h", 0.5, 0.5, 0.123]], "relaxed_in": "r²SCAN", "starting_structure": "a guess, made by putting other elements into another crystal's structure, and relaxing or resizing it with learned potentials"}, "ground_state": {"method": "r²SCAN", "program": "dft", "energy_above_hull_meV_per_atom": 0}, "notes_on_the_results": {"notes": ["By their coarse meshes of k-points, the list's energies can be several meV off.", "Spins are opposed in all of the Mn–Mn pairs at 2.94 Å and in none at 4.15 Å.", "This is the lowest state found from 13 collinear starts. The list's distances and energies, per Mn, are from rougher runs with fewer k-points, on the structure relaxed from parallel spins. With the two compared states relaxed and with the full k-points, this state lies 101 meV per Mn below parallel spins. The list leaves out further states, from −26 up."]}}